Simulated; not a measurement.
{"material": "a (001) superlattice of perovskite SrTiO₃ and SrSnO₃, with 1 and 1 planes of cations in turn, stress-free", "wanted": "its energy against competing phases", "series": ["a (001) superlattice of perovskite SrTiO₃ and another oxide, with 1 and 1 planes of cations in turn, stress-free: that oxide changes", "a (hkl) superlattice of perovskite SrTiO₃ and SrSnO₃, with 1 and 1 planes of cations in turn, stress-free: the layers' plane changes"], "method": "Plane-wave PAW DFT in VASP 6.6.1 (a patched build, r10), at 0 K and without spin, in a neutral periodic cell, Sr₈Ti₄Sn₄O₂₄. It has a cutoff of 600 eV, mostly the GW potentials, a correction for Pulay stress, and 8 k-points, moved a quarter of a step off Γ. The learned potential PET-MAD searched for distortions from 34 shaken starts, and PBEsol relaxed its lowest 3 minima and went on from the lowest. Each functional relaxed the atoms and the lattice itself, and went on downhill wherever a vibration at Γ was unstable, alone or with a strain, whose stiffness was taken from the learned potential. So only distortions with this cell's period were tried. Each other phase has its own search and relaxations, in a cell and on a k-mesh of its own. HSE06's energies are for the r²SCAN+rVV10 structures, as PBEsol's on a fine k-mesh plus the hybrid's change from it on a coarse one.", "definitions": "A formula unit is that of the undoped host, SrTiO₃, with its share of any added or missing atoms. Energies have no zero-point or thermal part, and no surfaces. A cell's framework is the bonds of the cations on Ti's sites, up to 1.3 times each one's mean length. The cell counts as its phase while it keeps most of the ideal framework's bonds, gains few others, and keeps roughly its shape, so it may be tilted, distorted, or rebuilt around a dopant. Coordinations are Hoppe's effective ones. Other compounds of these elements, which weren't tried, may lie lower.", "known_errors": ["These energies have no check against measurements for such oxides.", "No superlattice has a check against measurements.", "In four cases, finer k-meshes moved these energies by up to 1.5 meV per formula unit (6% of that difference), and HSE06's by up to 4 meV (1% of that one).", "The learned potential slightly favours polar forms. Of the first 135 cells that were searched again from another seed, two ended lower, by 1 and 4 meV per formula unit. "], "a_formula_unit_could_split_into": {"perovskite SrTiO₃": 0.5, "perovskite SrSnO₃": 0.5}, "its energy over the compounds into which it could split, in meV per formula unit": {"r²SCAN+rVV10": 27.9, "PBEsol": 34.6, "LDA": 34.6, "HSE06": 34.4, "methods_agree_on_the_sign": "yes"}, "each_phase_in_r²SCAN+rVV10": {"perovskite": {"space_group": "P1", "a_b_c_A": [3.956, 3.951, 3.995], "volume_per_formula_unit_A3": 62.45, "mean_bond_A_and_coordination": {"Sr": [2.725, 10.2], "Ti": [1.955, 5.8], "Sn": [2.041, 6.0]}, "framework's_bonds": {"ideal": 48, "lost": 0, "new": 0}, "largest_shift_from_an_ideal_site_A": 0.48, "HSE06_gap_eV": 3.77}, "perovskite SrTiO₃": {"space_group": "Cc", "a_b_c_A": [3.899, 3.899, 3.894], "volume_per_formula_unit_A3": 59.2, "mean_bond_A_and_coordination": {"Sr": [2.743, 11.7], "Ti": [1.949, 5.9]}, "framework's_bonds": {"ideal": 24, "lost": 0, "new": 0}, "largest_shift_from_an_ideal_site_A": 0.13, "HSE06_gap_eV": 3.49}, "perovskite SrSnO₃": {"space_group": "Pnma", "a_b_c_A": [4.039, 4.039, 4.034], "volume_per_formula_unit_A3": 65.81, "mean_bond_A_and_coordination": {"Sr": [2.672, 8.4], "Sn": [2.057, 6.0]}, "framework's_bonds": {"ideal": 24, "lost": 0, "new": 0}, "largest_shift_from_an_ideal_site_A": 0.4, "HSE06_gap_eV": 3.63}}, "run_times": ["a search with the learned potential PET-MAD, 3 runs (20 to 40 atoms): 63 to 222 s each on 16 vCPUs (AMD EPYC, Intel Xeon).", "PBEsol relaxation in VASP, 5 runs (40 atoms): 387 to 1,349 s each on 32 vCPUs (AMD EPYC).", "PBEsol forces on displaced atoms in VASP, 7 runs (40 atoms): 1,390 to 2,430 s each on 32 vCPUs (AMD EPYC, Intel Xeon).", "r²SCAN+rVV10 relaxation in VASP, 4 runs (40 atoms): 950 to 1,922 s each on 32 vCPUs (AMD EPYC).", "PBEsol permittivity and Born charges by perturbation theory in VASP, 2 runs (40 atoms): 2,254 to 5,108 s each on 32 vCPUs (AMD EPYC, Intel Xeon).", "r²SCAN+rVV10 forces on displaced atoms in VASP, 5 runs (40 atoms): 722 to 1,377 s each on 32 vCPUs (AMD EPYC, Intel Xeon).", "r²SCAN+rVV10 relaxation under constant forces in VASP, 5 runs (40 atoms): 621 to 1,810 s each on 32 vCPUs (AMD EPYC, Intel Xeon).", "r²SCAN+rVV10 levels on a fine mesh in VASP (40 atoms): 778 s on 32 vCPUs (AMD EPYC).", "PBEsol relaxation under constant forces in VASP, 2 runs (40 atoms): 306 to 593 s each on 32 vCPUs (Intel Xeon).", "PBEsol levels on a fine mesh in VASP, 2 runs (40 atoms): 568 to 678 s each on 32 vCPUs (AMD EPYC).", "LDA relaxation in VASP, 2 runs (40 atoms): 238 to 1,210 s each on 32 vCPUs (AMD EPYC).", "LDA forces on displaced atoms in VASP, 3 runs (40 atoms): 1,199 to 1,397 s each on 32 vCPUs (AMD EPYC).", "LDA permittivity and Born charges by perturbation theory in VASP (40 atoms): 6,769 s on 32 vCPUs (Intel Xeon).", "LDA relaxation under constant forces in VASP, 2 runs (40 atoms): 376 to 700 s each on 32 vCPUs (AMD EPYC).", "LDA levels on a fine mesh in VASP (40 atoms): 481 s on 32 vCPUs (AMD EPYC).", "HSE06 single point in VASP, 3 runs (20 to 40 atoms): 371 to 954 s each on 32 vCPUs (AMD EPYC, Intel Xeon).", "dielectric-dependent hybrid single point in VASP (40 atoms): 761 s on 32 vCPUs (AMD EPYC).", "PBEsol relaxation in VASP, 4 runs (20 atoms): 125 to 316 s each on 16 vCPUs (AMD EPYC, Intel Xeon).", "PBEsol forces on displaced atoms in VASP, 4 runs (20 atoms): 845 to 1,289 s each on 16 vCPUs (AMD EPYC).", "r²SCAN+rVV10 relaxation in VASP, 3 runs (20 atoms): 293 to 1,237 s each on 16 vCPUs (AMD EPYC).", "PBEsol permittivity and Born charges by perturbation theory in VASP, 2 runs (20 atoms): 1,308 to 2,349 s each on 16 vCPUs (AMD EPYC).", "r²SCAN+rVV10 forces on displaced atoms in VASP, 6 runs (20 atoms): 593 to 982 s each on 16 vCPUs (AMD EPYC).", "LDA relaxation in VASP, 2 runs (20 atoms): 261 to 856 s each on 16 vCPUs (AMD EPYC).", "LDA forces on displaced atoms in VASP, 4 runs (20 atoms): 135 to 669 s each on 16 vCPUs (AMD EPYC).", "PBEsol levels on a fine mesh in VASP, 2 runs (20 atoms): 176 to 277 s each on 16 vCPUs (AMD EPYC)."]}